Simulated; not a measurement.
{"property": "wetting of a surface by a metal: the energies of its first pseudomorphic layers", "metal": "Co", "substrate": "bare MgO(100)", "series": ["Whole layers on bare MgO(100), by the metal", "Whole layers of Co, by the substrate"], "slab": "The slab was cut from the bulk crystal, with 3 planes, of which the lowest is held. Its back is bare and relaxed. Its cell has 6 atoms.", "method": "Plane-wave PAW DFT, with a dipole correction, a 16×16 k-mesh shifted off Γ and 0.15 eV of Gaussian smearing, from which the energies are extrapolated to none. r²SCAN+rVV10 (cutoff 570 eV) chose the structures. PBEsol (510 eV) and rev-vdW-DF2 (510 eV) relaxed those again wherever they give a value, with no wider search. All are on r²SCAN+rVV10's lattice. In the DFT code each final energy had a search for lower electronic states with collinear spins, which doesn't try every magnetic order. There is no spin–orbit, zero-point or thermal term, and no vibrations were calculated. The free atom is in each method's lowest state, which needn't be the real atom's.", "search": "Each layer has one atom in the face's smallest cell. It was relaxed from several symmetric places on each of the lowest stacks so far. Each method then relaxed the best again from a shifted start with no symmetry, while the other places may be saddles. The face's smallest cell allows nothing with a longer period, such as a slightly denser or looser layer, a dislocation, a ripple, or an alloy or antiferromagnetic order within a layer, any of which could lie lower. The clean face is unreconstructed too, which favours wetting where the real one reconstructs.", "definitions": "A layer's energy is the best stack's with it less the best without it, for each atom, over the unstrained bulk metal. If the first is negative, a whole layer is lower than large islands on this bare surface, so the metal wets it in equilibrium. If it's positive, this pseudomorphic layer alone doesn't wet.", "known_errors": "This method missed our own mark against measurements. In r²SCAN+rVV10 the first layer's sign gave the observed growth in 29 of 35 pairs, and wrongly said 'wets' in 1 and 'does not wet' in 5, while guessing that metals alone are wetted gets 29. Most of the latter misses are cobalt's. Real growth needn't be in equilibrium, and no nitride or carbide was among those pairs. On twelve of their own faces, metals' layers, which should be zero, were within 0.04 eV of it (about 1% of their cohesive energies). The smallest cell can hold a layer that isn't stable. ", "layers'_energies_over_the_bulk_metal_eV": {"layer 1": {"r²SCAN+rVV10": 2.25, "PBEsol": 2.72, "rev-vdW-DF2": 2.5}, "layer 2": {"r²SCAN+rVV10": -0.53, "PBEsol": -0.59, "rev-vdW-DF2": -0.53}, "layer 3": {"r²SCAN+rVV10": 0.41, "PBEsol": 0.42, "rev-vdW-DF2": 0.42}}, "agreement_on_the_sign": {"layer 1": "all 3 methods agree", "layer 2": "all 3 methods agree", "layer 3": "all 3 methods agree"}, "first_layer's_change_of_the_surface_energy_J_per_m2": {"r²SCAN+rVV10": 4.1, "PBEsol": 4.96, "rev-vdW-DF2": 4.55}, "first_layer's_binding_against_free_atoms_eV": {"r²SCAN+rVV10": 2.64, "PBEsol": 3.1, "rev-vdW-DF2": 2.67}, "free_atom's_unpaired_electrons": {"r²SCAN+rVV10": 3.0, "PBEsol": 3.0, "rev-vdW-DF2": 3.0}, "bulk_metal_cohesive_energy_eV": {"r²SCAN+rVV10": 4.89, "PBEsol": 5.82, "rev-vdW-DF2": 5.17}, "fcc_Co_over_the_hcp_that_is_the_reference_eV": {"r²SCAN+rVV10": -0.04, "PBEsol": 0.02, "rev-vdW-DF2": 0.02}, "in_r²SCAN+rVV10": {"surface_cell_ang": [[2.966, 0.0], [0.0, 2.966]], "bulk_metal": "hcp, with a = 2.464 Å and c = 4.007 Å", "principal_strains_of_the_layers_percent": {"against bcc (100) at the same volume per atom": [7.4, 7.4]}, "clean_slab": {"highest_filled_and_lowest_empty_level_on_the_mesh_from_the_vacuum_eV": [-5.48, -1.31]}, "with 1 layer": {"neighbours_beneath_from_the_first_layer_up": ["1 O at 2.15 Å, and straight above O at a depth of 2.15 Å"], "top_layer's_other_places_over_this_one_eV": {"2 O at 2.98 Å and 2 Mg at 2.98 Å": 0.42, "1 Mg at 3.24 Å, and straight above Mg at a depth of 3.24 Å": 0.55}, "bader_charges_from_the_first_layer_up_e": [-0.06], "Hirshfeld_moments_from_the_first_layer_up_muB": [2.14], "top_layer's_d_band_centre_within_-10_to_8_eV_of_the_Fermi_level_eV": -1.04, "work_function_eV": 4.73, "atoms_ang": ["O 0.000 0.000 2.000", "Mg 1.483 1.483 2.040", "Mg 0.000 0.000 4.113", "O 1.483 1.483 4.126", "Mg 1.483 1.483 6.247", "O 0.000 0.000 6.202", "Co 0.000 0.000 8.355"]}, "with 2 layers": {"neighbours_beneath_from_the_first_layer_up": ["1 O at 2.09 Å, and straight above O at a depth of 2.09 Å", "4 Co at 2.33 Å, and straight above Mg at a depth of 3.03 Å"], "bader_charges_from_the_first_layer_up_e": [0.0, -0.08], "Hirshfeld_moments_from_the_first_layer_up_muB": [1.88, 2.05], "top_layer's_d_band_centre_within_-10_to_8_eV_of_the_Fermi_level_eV": -1.96, "work_function_eV": 3.76, "atoms_ang": ["O 0.000 0.000 2.000", "Mg 1.483 1.483 2.040", "Mg 0.000 0.000 4.112", "O 1.483 1.483 4.127", "Mg 1.483 1.483 6.254", "O 0.000 0.000 6.193", "Co 0.000 0.000 8.280", "Co 1.483 1.483 9.288"]}, "with 3 layers": {"neighbours_beneath_from_the_first_layer_up": ["1 O at 2.08 Å, and straight above O at a depth of 2.08 Å", "1 Co at 2.40 Å, 2 Co at 2.43 Å and 1 Co at 2.46 Å, and straight above Mg at a depth of 3.25 Å", "1 Co at 2.42 Å, 2 Co at 2.45 Å and 2 Co at 2.48 Å, and straight above Co at a depth of 2.48 Å"], "bader_charges_from_the_first_layer_up_e": [0.0, -0.12, 0.04], "Hirshfeld_moments_from_the_first_layer_up_muB": [1.85, 1.97, 2.04], "top_layer's_d_band_centre_within_-10_to_8_eV_of_the_Fermi_level_eV": -1.57, "work_function_eV": 4.39, "atoms_ang": ["O 0.000 0.000 2.000", "Mg 1.483 1.483 2.040", "Mg 0.000 0.000 4.112", "O 1.483 1.483 4.129", "Mg 1.484 1.482 6.257", "O -0.001 0.001 6.194", "Co 0.012 -0.012 8.278", "Co 1.469 1.496 9.503", "Co 2.927 3.004 10.761"]}}, "run_times": ["r²SCAN+rVV10 relaxation of a clean slab (6 atoms): 30 s on 16 vCPUs (AMD EPYC).", "r²SCAN+rVV10 relaxation of whole layers, with the search for lower states, in the DFT code, 12 runs (7 to 9 atoms): 98 to 1,439 s each on 8 vCPUs (AMD EPYC).", "r²SCAN+rVV10 relaxation of whole layers from a shifted start, with no symmetry, in the DFT code, 7 runs (7 to 9 atoms): 85 to 272 s each on 8 vCPUs (AMD EPYC).", "PBEsol relaxation of a clean slab (6 atoms): 5 s on 16 vCPUs (AMD EPYC).", "PBEsol relaxation of whole layers, with the search for lower states, in the DFT code, 3 runs (7 to 9 atoms): 26 to 82 s each on 8 vCPUs (AMD EPYC).", "PBEsol relaxation of whole layers from a shifted start, with no symmetry, in the DFT code, 3 runs (7 to 9 atoms): 27 to 48 s each on 8 vCPUs (AMD EPYC).", "rev-vdW-DF2 relaxation of a clean slab (6 atoms): 7 s on 16 vCPUs (AMD EPYC).", "rev-vdW-DF2 relaxation of whole layers, with the search for lower states, in the DFT code, 3 runs (7 to 9 atoms): 32 to 101 s each on 8 vCPUs (AMD EPYC).", "rev-vdW-DF2 relaxation of whole layers from a shifted start, with no symmetry, in the DFT code, 3 runs (7 to 9 atoms): 38 to 57 s each on 8 vCPUs (AMD EPYC).", "r²SCAN+rVV10 single point of a clean slab, with the search for lower states, in the DFT code (6 atoms): 23 s on 16 vCPUs (AMD EPYC).", "r²SCAN+rVV10 states of a free atom in the DFT code (1 atoms): 275 s on 8 vCPUs (AMD EPYC).", "r²SCAN+rVV10 relaxation of a bulk metal in the DFT code, 2 runs (1 to 2 atoms): 14 to 17 s each on 8 vCPUs (AMD EPYC).", "PBEsol single point of a clean slab, with the search for lower states, in the DFT code (6 atoms): 16 s on 16 vCPUs (AMD EPYC).", "PBEsol states of a free atom in the DFT code (1 atoms): 52 s on 8 vCPUs (AMD EPYC).", "PBEsol relaxation of a bulk metal in the DFT code, 2 runs (1 to 2 atoms): 7 to 13 s each on 8 vCPUs (AMD EPYC).", "rev-vdW-DF2 single point of a clean slab, with the search for lower states, in the DFT code (6 atoms): 17 s on 16 vCPUs (AMD EPYC).", "rev-vdW-DF2 states of a free atom in the DFT code (1 atoms): 67 s on 8 vCPUs (AMD EPYC).", "rev-vdW-DF2 relaxation of a bulk metal in the DFT code, 2 runs (1 to 2 atoms): 10 to 15 s each on 8 vCPUs (AMD EPYC)."]}